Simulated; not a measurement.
{"title": "Ordered monolayers of R–SO₃H (R = octadecyl) on bare Ag(111)", "method": "Plane-wave PAW DFT in VASP 6.6.1, at 0 K with no vibrations. rev-vdW-DF2 relaxed the structures, and r²SCAN+rVV10, optB88-vdW and BEEF-vdW are single points on those. The three vdW-DFs use VASP's recommended PAW datasets at 500 eV, and r²SCAN+rVV10 harder ones at 600 eV. The single points have real-space projectors, a dipole correction and on a metal a finer mesh of k-points than the relaxations. Smearing is Gaussian, of 0.15 eV on a metal and otherwise 0.03, and energies are extrapolated to none. At each density, rigid molecules with extended chains were packed from random starts, the learned potential PET-MAD-S with D3 relaxed and varied the best of those, and DFT relaxed the lowest few. The free molecule is the lowest of up to four conformers, with its chain extended.", "known_errors": "This kind of calculation missed our marks against measured monolayers, each of which was compared at its measured density, or else at the one with the lowest energy per molecule. For 33 layers the change of work function was off by 0.5 to 0.6 eV (69 to 87%, by the functional), mostly too negative, which is about as poor as guessing one value. Only 8 of those were measured from a clean face, and there rev-vdW-DF2 was off by 0.4 eV (56%). The tilts of 22 were off by 23° (109%), mostly too large. The thicknesses of 13 were off by 18%, and the densities of 18 by 19%, both mostly too small. The energies are unchecked. A second, harder search of 55 random layers found a packing over 0.1 eV lower for 3 of them, by up to 0.3 eV (16%). It moved their changes of work function, which depend strongly on the packing, by about 0.14 eV (12%) on average, and by up to 1.6 eV. Finer k-points moved 16 layers' energies by at most 0.02 eV (0.3% on average). The layer is a perfect crystal with at most three molecules in its cell, on a flat face. So small a cell can space the heads unevenly, which overstates a layer's crowding. A real layer has disordered chains, domains and pinholes, and may rebuild the face, as thiolates do on Cu, Ag and Au by binding adatoms. The search started from the stated form of the head, with acidic protons free to move, so another form may be lower. No barrier to forming the layer, or to its falling apart, was calculated. The energies leave out the entropy that a gas loses on binding, and any solvent, so they don't by themselves say which density forms. ", "face": {"name": "bare Ag(111)", "made": "The slab was cut from the bulk crystal, with 4 atomic layers. The lowest 2 are held at the bulk's places. It keeps the lattice constants of r²SCAN+rVV10, and was relaxed again in each layer's own cell."}, "molecule": {"formula": "C₁₈H₃₈O₃S", "smiles": "OS(=O)(=O)CCCCCCCCCCCCCCCCCC", "R": "octadecyl"}, "equation": "R–SO₃H → RSO₃* + ½ H₂", "notation": "* marks what is on the face, and a negative energy is downhill from the clean face and the gas. A tilt is from the face's normal, and the thickness runs from the clean face's highest atom to each molecule's highest, both other than H, and is averaged over the cell's molecules. The change of work function is that of the vacuum level over the face, against that under the slab.", "layers": [{"molecules_per_nm²": 4.63, "area_per_molecule_Å²": 21.6, "molecules_in_the_cell": 1, "k_points": "10×10", "energy_of_the_equation_per_molecule_eV": {"rev-vdW-DF2": -2.25, "r²SCAN+rVV10": -2.61, "optB88-vdW": -3.04, "BEEF-vdW": -1.6}, "energy_per_area_in_rev-vdW-DF2_eV_per_nm²": -10.4, "change_of_work_function_eV": {"rev-vdW-DF2": -1.1, "r²SCAN+rVV10": -1.03, "optB88-vdW": -1.07, "BEEF-vdW": -0.84}, "work_function_of_the_clean_slab_eV": {"rev-vdW-DF2": 4.77, "r²SCAN+rVV10": 4.53, "optB88-vdW": 4.78, "BEEF-vdW": 4.64}, "tilt_of_each_tail_degrees": [38], "thickness_Å": 21.3, "gauche_bonds_within_the_cell's_tails": 0, "each_molecule's_bonds_to_the_face_Å": ["O–Ag 2.25, O–Ag 2.30, O–Ag 2.41"], "packings_relaxed_with_the_potential": 73, "DFT's_other_packings_above_it_eV_per_molecule": [0.0, 0.0]}, {"molecules_per_nm²": 3.97, "area_per_molecule_Å²": 25.2, "molecules_in_the_cell": 2, "k_points": "4×9", "energy_of_the_equation_per_molecule_eV": {"rev-vdW-DF2": -2.17, "r²SCAN+rVV10": -2.52, "optB88-vdW": -2.94, "BEEF-vdW": -1.54}, "energy_per_area_in_rev-vdW-DF2_eV_per_nm²": -8.6, "change_of_work_function_eV": {"rev-vdW-DF2": -1.04, "r²SCAN+rVV10": -0.99, "optB88-vdW": -1.0, "BEEF-vdW": -0.8}, "work_function_of_the_clean_slab_eV": {"rev-vdW-DF2": 4.8, "r²SCAN+rVV10": 4.55, "optB88-vdW": 4.8, "BEEF-vdW": 4.67}, "tilt_of_each_tail_degrees": [48, 48], "thickness_Å": 18.8, "gauche_bonds_within_the_cell's_tails": 0, "each_molecule's_bonds_to_the_face_Å": ["O–Ag 2.25, O–Ag 2.33, O–Ag 2.46", "O–Ag 2.25, O–Ag 2.34, O–Ag 2.40"], "packings_relaxed_with_the_potential": 80, "DFT's_other_packings_above_it_eV_per_molecule": [0.03, 0.08]}, {"molecules_per_nm²": 3.47, "area_per_molecule_Å²": 28.8, "molecules_in_the_cell": 1, "k_points": "7×8", "energy_of_the_equation_per_molecule_eV": {"rev-vdW-DF2": -2.22, "r²SCAN+rVV10": -2.48, "optB88-vdW": -2.98, "BEEF-vdW": -1.81}, "energy_per_area_in_rev-vdW-DF2_eV_per_nm²": -7.7, "change_of_work_function_eV": {"rev-vdW-DF2": 0.71, "r²SCAN+rVV10": 0.78, "optB88-vdW": 0.76, "BEEF-vdW": 0.91}, "work_function_of_the_clean_slab_eV": {"rev-vdW-DF2": 4.81, "r²SCAN+rVV10": 4.57, "optB88-vdW": 4.81, "BEEF-vdW": 4.68}, "tilt_of_each_tail_degrees": [51], "thickness_Å": 17.6, "gauche_bonds_within_the_cell's_tails": 0, "each_molecule's_bonds_to_the_face_Å": ["O–Ag 2.27, O–Ag 2.41, O–Ag 2.44"], "packings_relaxed_with_the_potential": 80, "DFT's_other_packings_above_it_eV_per_molecule": [0.07, 0.1]}], "between_the_densities": {"molecules_per_nm²_with_the_lowest_energy_per_molecule": {"rev-vdW-DF2": 4.63, "r²SCAN+rVV10": 4.63, "optB88-vdW": 4.63, "BEEF-vdW": 3.47}, "one_density_is_within_0.05_eV_of_the_lowest_in_every_method": false, "energy_of_each_added_molecule_eV": {"from 3.47 to 3.97 per nm²": {"rev-vdW-DF2": -1.8, "r²SCAN+rVV10": -2.8, "optB88-vdW": -2.7, "BEEF-vdW": 0.4}, "from 3.97 to 4.63 per nm²": {"rev-vdW-DF2": -2.7, "r²SCAN+rVV10": -3.1, "optB88-vdW": -3.6, "BEEF-vdW": -2.0}}, "note": "An added molecule's energy is a small difference between two layers, which magnifies their errors several times."}, "structure_of_one_layer": {"molecules_per_nm²": 4.63, "cell_Å": [[-4.324, 2.496, 0.0], [0.0, -4.993, 0.0], [0.0, 0.0, 54.0]], "atoms_Å": ["Ag -1.44 -0.83 1.00 held", "Ag 0.00 -1.66 3.35 held", "Ag -2.88 0.01 5.74", "Ag -1.44 -0.82 8.01", "Ag -2.88 1.66 1.00 held", "Ag -1.44 0.83 3.35 held", "Ag 0.02 -0.00 5.73", "Ag -2.89 1.65 8.14", "Ag 0.00 -3.33 1.00 held", "Ag -2.88 -1.66 3.35 held", "Ag -1.44 -2.51 5.73", "Ag 0.03 -3.35 8.05", "O -4.44 -0.67 10.34", "S -5.64 0.09 10.76", "O -5.67 1.48 10.25", "O -6.91 -0.64 10.51", "C -5.46 0.30 12.53", "C -6.53 1.20 13.13", "C -6.15 1.63 14.55", "C -7.15 2.58 15.20", "C -6.71 3.06 16.58", "C -7.69 4.03 17.23", "C -7.22 4.54 18.60", "C -8.20 5.51 19.26", "C -7.71 6.03 20.61", "C -8.68 7.00 21.28", "C -8.19 7.53 22.62", "C -9.16 8.50 23.29", "C -8.66 9.02 24.64", "C -9.64 9.98 25.32", "C -9.14 10.48 26.67", "C -10.11 11.43 27.37", "C -9.61 11.91 28.73", "C -10.59 12.84 29.44", "H -4.46 0.75 12.62", "H -5.44 -0.71 12.96", "H -7.50 0.67 13.13", "H -6.66 2.09 12.48", "H -5.16 2.12 14.52", "H -6.02 0.74 15.19", "H -7.30 3.46 14.54", "H -8.14 2.09 15.27", "H -6.56 2.19 17.24", "H -5.72 3.55 16.50", "H -7.86 4.89 16.56", "H -8.68 3.54 17.34", "H -6.24 5.03 18.48", "H -7.04 3.68 19.27", "H -9.18 5.01 19.39", "H -8.38 6.36 18.58", "H -6.73 6.53 20.48", "H -7.52 5.18 21.29", "H -8.88 7.85 20.59", "H -9.66 6.50 21.42", "H -7.21 8.03 22.48", "H -7.99 6.68 23.30", "H -9.36 9.35 22.61", "H -10.14 7.99 23.43", "H -7.69 9.52 24.50", "H -8.46 8.16 25.31", "H -9.84 10.84 24.65", "H -10.61 9.47 25.46", "H -8.16 10.99 26.53", "H -8.93 9.62 27.33", "H -11.08 10.92 27.50", "H -10.31 12.30 26.72", "H -9.40 11.04 29.38", "H -8.64 12.43 28.60", "H -11.55 12.33 29.63", "H -10.81 13.73 28.82", "H -10.20 13.19 30.41"]}, "run_times": ["rev-vdW-DF2 relaxation of a molecule in VASP, with the learned potential PET-MAD-S choosing the steps, 3 runs (60 atoms): 833 to 1,070 s each on 32 vCPUs (AMD EPYC).", "single points of a molecule in VASP, in rev-vdW-DF2, optB88-vdW, BEEF-vdW (60 atoms): 626 s on 32 vCPUs (AMD EPYC).", "single points of a molecule in VASP, in r²SCAN+rVV10 (60 atoms): 760 s on 32 vCPUs (AMD EPYC).", "rev-vdW-DF2 relaxation of a molecule in VASP, with the learned potential PET-MAD-S choosing the steps (2 atoms): 160 s on 8 vCPUs (AMD EPYC).", "single points of a molecule in VASP, in rev-vdW-DF2, optB88-vdW, BEEF-vdW (2 atoms): 206 s on 8 vCPUs (AMD EPYC).", "single points of a molecule in VASP, in r²SCAN+rVV10 (2 atoms): 183 s on 8 vCPUs (AMD EPYC).", "search over packings with the learned potential PET-MAD-S and D3, 2 runs (71 to 75 atoms): 370 to 374 s each on 16 vCPUs (AMD EPYC).", "rev-vdW-DF2 relaxation in VASP, with the learned potential PET-MAD-S choosing the steps, 10 runs (71 to 146 atoms): 1,919 to 16,544 s each on 32 vCPUs (AMD EPYC, Intel Xeon).", "rev-vdW-DF2 relaxation in VASP, with the learned potential PET-MAD-S choosing the steps, 8 runs (12 to 28 atoms): 397 to 1,997 s each on 16 vCPUs (AMD EPYC, Intel Xeon).", "single points in VASP, in rev-vdW-DF2, optB88-vdW, BEEF-vdW, 5 runs (71 to 146 atoms): 1,437 to 4,646 s each on 32 vCPUs (AMD EPYC, Intel Xeon).", "single points in VASP, in r²SCAN+rVV10, 6 runs (12 to 146 atoms): 1,249 to 4,711 s each on 32 vCPUs (AMD EPYC, Intel Xeon).", "single points in VASP, in rev-vdW-DF2, with spin, 3 runs (71 to 146 atoms): 569 to 967 s each on 32 vCPUs (AMD EPYC, Intel Xeon).", "single points in VASP, in rev-vdW-DF2, optB88-vdW, BEEF-vdW, 5 runs (12 to 28 atoms): 1,046 to 2,653 s each on 16 vCPUs (AMD EPYC).", "search over packings with the learned potential PET-MAD-S and D3 (146 atoms): 712 s on 32 vCPUs (AMD EPYC)."]}